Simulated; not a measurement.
{"formula": "NaAgCl3", "space_group": "R-3c", "property": "Bader charges", "method": {"name": "r²SCAN, with Bader's analysis of the density", "program": "our DFT code", "known_error": "In our tests on over 100 crystals, our DFT code's and VASP's mean charges of an element differed by 0.01 e in the median, and by about 0.3 e at most, in perchlorates, where our DFT code's match a calculation with all the electrons."}, "notes": ["A Bader charge is not an oxidation state: in a salt it's usually smaller, and in an alloy it also counts how the atoms share the space.", "Our own script averages the atoms' charges, and gives any maximum of the density on a bond between two like atoms of a non-metal or metalloid to those atoms.", "Electrons between the atoms, as in an electride, count as an atom's unless the density has a maximum there."], "caution": "The crystal's structure or ground state is in some doubt; see the notes after the results.", "structure": {"cell": {"a": 6.92, "c": 17.111}, "sites": [["Na", "6a", 0, 0, 0.25], ["Ag", "6b", 0, 0, 0], ["Cl", "18e", 0.3998, 0, 0.25]], "relaxed_in": "r²SCAN", "starting_structure": "a guess, made by putting other elements into another crystal's structure, and relaxing or resizing it with learned potentials"}, "values": {"mean_charges_e": {"Na": 0.91, "Ag": 0.84, "Cl": -0.58}, "mean_basin_volumes_Å3": {"Na": 11.1, "Ag": 15.8, "Cl": 30.4}}, "ground_state": {"method": "r²SCAN", "program": "our DFT code", "energy_above_hull_meV_per_atom": 28, "magnetic_order": "none"}, "notes_on_the_results": {"notes": ["The remaining notes are on the crystal's structure and ground state.", "The crystal lies 28 meV per atom above another structure of this formula, one built by analogy with a form of NaCuF₃, in space group P2_1/c.", "By the formula's charges, there are holes on its Ag or its anions, which r²SCAN may spread too far. So the real crystal may have moments or a gap, as most other salts with such holes do in our calculations."]}, "run_times": {"this_property": ["Our DFT code, r²SCAN single point with Bader charges (10 atoms, 7×7×7 k-mesh): 23 s on 4 vCPUs (Intel Xeon)."]}}